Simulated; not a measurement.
{"property": "nucleation of a metal on a surface: a small cluster", "metal": "Pd", "atoms": 3, "substrate": "Si(111), with one H on each top Si atom", "series": ["Pd clusters on Si(111), with one H on each top Si atom, by the number of atoms", "Clusters of 3 atoms on Si(111), with one H on each top Si atom, by the metal", "Clusters of 3 Pd atoms, by the substrate"], "slab": "The slab was cut from the bulk crystal, with 3 bilayers and an H-capped back. The lowest bilayer and its H are held. Its cell has 72 atoms.", "method": "Plane-wave PAW DFT, with a dipole correction, a 2×2 k-mesh and 0.03 eV of Gaussian smearing, from which the energies are extrapolated to none. r²SCAN+rVV10 (cutoff 510 eV) chose the structures. PBEsol (510 eV) and rev-vdW-DF2 (510 eV) relaxed those again wherever they give a value, with no wider search. All are on r²SCAN+rVV10's lattice. In the DFT code each final energy had a search for lower electronic states with collinear spins, which doesn't try every magnetic order. There is no spin–orbit, zero-point or thermal term, and no vibrations were calculated. The free atom is in each method's lowest state, which needn't be the real atom's.", "search": "The learned potentials PET-MAD-S v1.6.0 and PET-OMat-S v1.0.0 (with D3) and a third one relaxed 530 random, grown and altered starts, and any that split or came within 4.3 Å of its periodic image was dropped. r²SCAN+rVV10 at 450 eV on a 1×1 k-mesh shifted off Γ began to relax 8 of their low structures, and went on with 2, of which 1 had the full settings. A potential also chose some of the relaxations' steps, but every structure here ends on DFT's own forces (at most 0.06 eV/Å, or 0.08 in the other relaxed methods).", "definitions": "On the learned potentials most of this metal's clusters break bonds of this surface, so flat and heaped ones aren't compared. The energies are of the lowest structure that was met by relaxing clusters onto the surface, and include any reaction, so the binding against free atoms is only a lower bound. A positive binding is a gain.", "known_errors": "This method missed our own marks against measurements. In r²SCAN+rVV10, dimers' binding on metals had a median error of 47% (0.09 eV; always guessing the measured median gives 34%), too strong in 6 of 14, with the right sign in 10 of 11 changes over 0.1 eV. Lone atoms' binding, nearly all on metals, had a median error of 26% (0.53 eV; always guessing the measured median gives 15%), too strong in 21 of 26, with the right sign in 48 of 62 changes over 0.1 eV. Whether the flat cluster of six is the lower gave the observed wetting in 50 of 59 pairs, and wrongly said 'wets' in 9 and 'does not wet' in 0, while guessing that metals alone are wetted gets 50. No nitride, silica or passivated face was among these. A search of twice the effort from another seed, on 5 random pairs of this sort, ended over 0.1 eV lower for 3 of 10 structures and as much higher for 1 (by at most 0.6 eV, or 4% of that one's binding against free atoms).", "doubts": ["Bulk Pd is magnetic in r²SCAN+rVV10, which the real metal isn't.", "Some of these results are doubtful; see the notes after them."], "energies_eV": {"binding per atom, against lone adatoms": {"r²SCAN+rVV10": 0.16, "rev-vdW-DF2": 0.24}, "energy per atom over the bulk metal": {"r²SCAN+rVV10": 0.74, "PBEsol": 0.43, "rev-vdW-DF2": 0.75}, "binding per atom, against free atoms": {"r²SCAN+rVV10": 3.7, "PBEsol": 4.01, "rev-vdW-DF2": 3.27}}, "agreement_on_the_sign": {"binding per atom, against lone adatoms": "all 2 methods agree"}, "structures_in_r²SCAN+rVV10": {"surface_cell_ang": [[11.53, 0.0], [-5.77, 9.99]], "lowest": {"shape": "planar", "distances_between_neighbours_ang": [2.78, 2.78], "each_atom's_nearest_in_the_slab_ang": ["Si 2.35, Si 2.44, Si 2.45, Si 2.48, Si 2.49, Si 2.61", "Si 2.35, Si 2.44, Si 2.45, Si 2.48, Si 2.49, Si 2.61", "H 1.85, H 1.85, Si 2.40, Si 2.47, Si 2.47"], "heights_over_the_clean_slab's_highest_atom_but_H_ang": [0.21, 0.21, 1.49], "slab_bonds_parted": {"Si–Si": 1}, "largest_move_of_a_slab_atom_but_H_ang": 0.67, "atoms'_Hirshfeld_moments_muB": [0.0, 0.0, 0.0], "moment_of_the_cell_muB": 0.0, "highest_filled_and_lowest_empty_level_on_the_mesh_from_the_vacuum_eV": [-4.37, -3.78], "binding_within_the_cluster_lifted_off_and_frozen_eV": 3.03, "binding_of_that_frozen_cluster_to_the_slab_eV": 8.05, "distance_to_its_periodic_image_ang": 8.1, "atoms_from_its_middle_ang": ["Pd -0.34 -1.78 -0.43", "Pd 1.37 1.18 -0.43", "Pd -1.03 0.59 0.86"], "nearest_slab_atoms_ang": ["H -2.62 -0.33 1.00", "H -1.02 2.44 1.00", "Si 1.91 -1.10 -0.24", "Si -0.72 0.42 -1.52", "Si -0.63 2.57 -0.57", "Si -2.54 -0.74 -0.57", "Si 1.47 -3.11 -1.41", "Si 3.43 0.29 -1.41", "Si -0.49 -4.25 -0.61", "Si 3.44 2.55 -0.61", "Si -2.45 -3.05 -1.30", "Si 1.42 3.64 -1.30", "H 3.62 2.62 0.87", "H -0.46 -4.45 0.87", "H 2.53 -1.46 1.07"]}}, "lone_adatom": {"binding_against_the_free_atom_eV": {"r²SCAN+rVV10": 3.53, "rev-vdW-DF2": 3.03}, "in_r²SCAN+rVV10": {"each_atom's_nearest_in_the_slab_ang": ["Si 2.38, Si 2.38, Si 2.38, Si 2.44, Si 2.45, Si 2.45"], "heights_over_the_clean_slab's_highest_atom_but_H_ang": [0.17], "largest_move_of_a_slab_atom_but_H_ang": 0.17, "atoms'_Hirshfeld_moments_muB": [0.0], "moment_of_the_cell_muB": 0.0, "highest_filled_and_lowest_empty_level_on_the_mesh_from_the_vacuum_eV": [-4.66, -3.61]}}, "free_atom's_unpaired_electrons": {"r²SCAN+rVV10": 0.0, "PBEsol": 0.0, "rev-vdW-DF2": 0.0, "HSE06+D3(BJ)": 0.0}, "bulk_metal_cohesive_energy_eV": {"r²SCAN+rVV10": 4.44, "PBEsol": 4.44, "rev-vdW-DF2": 4.02}, "clean_slab_in_r²SCAN+rVV10": {"band_edges_from_the_vacuum_on_a_3x3_mesh_through_Gamma_eV": [-4.92, -3.63]}, "other_runs": "Those of the lone adatom, the clean slab and the other references are in this pair's record of two atoms, and each smaller cluster's in its own.", "notes_on_the_results": {"doubts": ["On the learned potentials, bonds of the slab parted under 100% of the clusters of four that were let down on it. Such structures are many, so a lower one may well have been missed, for the lone adatom too."]}, "run_times": ["relaxations with a learned potential, and not DFT, 2 runs (75 atoms): 3 to 18 s each on one shared H100.", "search for a cluster's structures on the learned potential PET-MAD-S v1.6.0 (75 atoms): 962 s on 8 vCPUs (Intel Xeon).", "search for a cluster's structures on the learned potential PET-OMat-S v1.0.0 (75 atoms): 654 s on 8 vCPUs (AMD EPYC).", "r²SCAN+rVV10 points of a first look at a cluster, in the DFT code, 3 runs (75 atoms): 139 to 177 s each on 8 vCPUs (AMD EPYC 9755, Intel Xeon).", "r²SCAN+rVV10 points of a first look at a cluster (first steps chosen on PET-MAD-S v1.6.0, corrected to them), in the DFT code (75 atoms): 132 s on 8 vCPUs (AMD EPYC 9755).", "r²SCAN+rVV10 points of a first look at a cluster (first steps chosen on PET-OMat-S v1.0.0, corrected to them), in the DFT code, 4 runs (75 atoms): 110 to 158 s each on 8 vCPUs (AMD EPYC 9755, Intel Xeon).", "r²SCAN+rVV10 points that relax a cluster (first steps chosen on PET-MAD-S v1.6.0, corrected to them), in the DFT code (75 atoms): 27 s on 8 vCPUs (AMD EPYC).", "r²SCAN+rVV10 points that relax a cluster, with the search for lower states (first steps chosen on PET-MAD-S v1.6.0, corrected to them), in the DFT code (75 atoms): 626 s on 16 vCPUs (Intel Xeon).", "PBEsol points that relax a cluster, with the search for lower states (first steps chosen on PET-MAD-S v1.6.0, corrected to them), in the DFT code (75 atoms): 113 s on 16 vCPUs (Intel Xeon 6975P-C).", "rev-vdW-DF2 points that relax a cluster, with the search for lower states (first steps chosen on PET-MAD-S v1.6.0, corrected to them), in the DFT code (75 atoms): 116 s on 16 vCPUs (AMD EPYC).", "r²SCAN+rVV10 single points of a cluster lifted off its slab, with the search for lower states, in the DFT code (3 atoms): 502 s on 8 vCPUs (Intel Xeon)."]}